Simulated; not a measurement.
{"series": "Adsorption of ethyl compounds, EtX, on Si(111), with one H on each top Si atom, beyond DFT", "what_changes": "the head group X", "about": "These values are gathered from the members' own records, and the series may have further members that aren't given here. A pair of members is compared in the methods that have both. The methods disagree on it if two put it in opposite orders, each by more than any stated margin, and it's otherwise too close to tell if one is within that margin. Signs are counted likewise. A percentage is null where the mean size is within the margin. Agreement between methods doesn't show that they're right.", "quantities": [{"quantity": "adsorption energy, in eV", "methods_and_checks": ["Plane-wave PAW DFT, with one adsorbate in a periodic slab's cell. A learned potential proposed the poses, r²SCAN+rVV10 relaxed the best, and the other functionals took its lowest structure, which they relaxed again on metals and left as it was elsewhere, so another form may be lower in them. Each value is for the lowest structure found in which the adsorbate stays whole, counted from the clean slab and the free adsorbate, and is negative for binding. A member that reacted in every start, or in effect in its lowest structure, is missing. Reactions weren't searched for and no barrier was calculated, so a member with no remark on a lower product may be only metastable too. Members can also differ in their cell, as each one's coverage shows, and unlike surfaces in their slab's thickness and in how fully they're ended. The methods beyond DFT are single points on r²SCAN+rVV10's structures. The RPA takes the whole slab and PBEsol's orbitals, and rSE adds renormalised single excitations. A CCSD(T)-corrected value is RPA+rSE's on the slab, or failing that r²SCAN+rVV10's, plus CCSD(T)'s difference from it on a capped cluster."], "members": [{"member": "EtOH", "note": "0.9 per nm²; no bond to the surface; in r²SCAN+rVV10 its class is unchecked against measurements; in CCSD(T) its class is unchecked against measurements", "CCSD(T)-corrected": -0.2, "RPA+rSE": -0.22, "RPA": -0.14, "r²SCAN+rVV10": -0.22, "rev-vdW-DF2": -0.21, "RPBE-D3": -0.21, "HSE06-D3": -0.24, "ωB97M-V": -0.25}, {"member": "EtSH", "note": "0.9 per nm²; no bond to the surface; in r²SCAN+rVV10 its class is unchecked against measurements; in CCSD(T) its class is unchecked against measurements", "CCSD(T)-corrected": -0.25, "RPA+rSE": -0.25, "RPA": -0.18, "r²SCAN+rVV10": -0.25, "rev-vdW-DF2": -0.26, "RPBE-D3": -0.27, "HSE06-D3": -0.34, "ωB97M-V": -0.31}], "agreement": {"margin": 0.05, "all methods": {"on_each_member's_sign": {"agree": 2, "disagree": 0}, "on_each_pair's_order": {"agree": 0, "disagree": 0, "too_close_to_tell": 1}}, "RPA+rSE against CCSD(T)-corrected": {"on_each_member's_sign": {"agree": 2, "disagree": 0}, "on_each_pair's_order": {"agree": 0, "disagree": 0, "too_close_to_tell": 1}, "mean_difference": -0.01, "mean_absolute_difference_as_percent_of_the_mean_size": 4.4, "mean_absolute_difference_in_changes_between_members_as_percent_of_their_mean_size": null}, "RPA against CCSD(T)-corrected": {"on_each_member's_sign": {"agree": 2, "disagree": 0}, "on_each_pair's_order": {"agree": 0, "disagree": 0, "too_close_to_tell": 1}, "mean_difference": 0.065, "mean_absolute_difference_as_percent_of_the_mean_size": 28.9, "mean_absolute_difference_in_changes_between_members_as_percent_of_their_mean_size": null}, "r²SCAN+rVV10 against CCSD(T)-corrected": {"on_each_member's_sign": {"agree": 2, "disagree": 0}, "on_each_pair's_order": {"agree": 0, "disagree": 0, "too_close_to_tell": 1}, "mean_difference": -0.01, "mean_absolute_difference_as_percent_of_the_mean_size": 4.4, "mean_absolute_difference_in_changes_between_members_as_percent_of_their_mean_size": null}, "rev-vdW-DF2 against CCSD(T)-corrected": {"on_each_member's_sign": {"agree": 2, "disagree": 0}, "on_each_pair's_order": {"agree": 0, "disagree": 0, "too_close_to_tell": 1}, "mean_difference": -0.01, "mean_absolute_difference_as_percent_of_the_mean_size": 4.4, "mean_absolute_difference_in_changes_between_members_as_percent_of_their_mean_size": null}, "RPBE-D3 against CCSD(T)-corrected": {"on_each_member's_sign": {"agree": 2, "disagree": 0}, "on_each_pair's_order": {"agree": 0, "disagree": 0, "too_close_to_tell": 1}, "mean_difference": -0.015, "mean_absolute_difference_as_percent_of_the_mean_size": 6.7, "mean_absolute_difference_in_changes_between_members_as_percent_of_their_mean_size": null}, "HSE06-D3 against CCSD(T)-corrected": {"on_each_member's_sign": {"agree": 2, "disagree": 0}, "on_each_pair's_order": {"agree": 0, "disagree": 0, "too_close_to_tell": 1}, "mean_difference": -0.065, "mean_absolute_difference_as_percent_of_the_mean_size": 28.9, "mean_absolute_difference_in_changes_between_members_as_percent_of_their_mean_size": null}, "ωB97M-V against CCSD(T)-corrected": {"on_each_member's_sign": {"agree": 2, "disagree": 0}, "on_each_pair's_order": {"agree": 0, "disagree": 0, "too_close_to_tell": 1}, "mean_difference": -0.055, "mean_absolute_difference_as_percent_of_the_mean_size": 24.4, "mean_absolute_difference_in_changes_between_members_as_percent_of_their_mean_size": null}}}]}